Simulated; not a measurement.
{"series": "Wet etching by H₂O₂ with NH₃, as an oxidant, with 3 further water molecules: Si–SiH₃, with F or SiH₃ on the centre", "what_changes": "the number of SiH₃ groups on the centre", "about": "These values are gathered from the members' own records, and the series may have further members that aren't given here. A pair of members is compared in the methods that have both. The methods disagree on it if two put it in opposite orders, each by more than any stated margin, and it's otherwise too close to tell if one is within that margin. Signs are counted likewise. A percentage is null where the mean size is within the margin. Agreement between methods doesn't show that they're right.", "quantities": [{"quantity": "the free-energy barrier at 25 °C, in kJ/mol, as the largest rise from the separate reactants, their complex or an intermediate", "methods_and_checks": ["Each cluster is a free molecule, whose name gives the bond that breaks after a dash, or as atoms 1 and 2 of its SMILES, and one step's rate isn't a film's etch rate. The functionals' values are def2-TZVPD single points by PySCF 2.15.1, in SMD water unless another continuum is named, on B3LYP-D4's structures, which a learned potential proposed, and with B3LYP-D4's vibrations. Any CCSD(T) is Psi4 1.11's DLPNO, with MP2's correction to the basis limit and ωB97M-V's solvation. The separate reactants are the cluster alone, and the etchant with its waters, each at 1 mol/L but for water, which is pure. Every method's barrier is along the path whose top is the lowest found by ωB97M-V, though it may start from a minimum beside that path, and every method's highest free energy is on that same path, which needn't be the lowest by the other methods. These calculations missed their check against measurements. ωB97M-V's barriers are 13 kJ/mol (17%) off on average for molecules in water, and order 49 of 53 clearly different pairs rightly, but its differences are about as far off as the measured ones are large. Against films' etch rates it's 27 kJ/mol (30%) off for Si, Ge and their compounds, and 44 (54%) too low for metals' oxides. It orders only 24 of 35 clear pairs of films rightly, and wrongly makes nitride faster than silica in dilute HF, and Ge slower than Si in H₂O₂.", "In our oxidations by peroxides, ωB97M-V is on average 14 kJ/mol (about 12% of the barrier) above CCSD(T) at 100 highest saddles whose O–O is over 1.7 Å, by up to 49, but on average level with it at 292 shorter ones. So a barrier with a long O–O is probably too high, and its choice between two mechanisms with unlike O–O lengths is unreliable.", "The products' complex is the lowest oxidised form that was found, which may lie further steps beyond the last saddle.", "The etchant's parts start together, and the cost of bringing them together from a dilute bath is left out."], "members": [{"member": "SiF₃–SiH₃", "note": "Oxidation in several steps. Its zero leaves out the coming together of NH₃ and H₂O₂ from a dilute bath, whose free energy is +3 kJ/mol by ωB97M-V at 1 mol/L, from three waters round each. Its record lists a doubt.", "ωB97M-V": 37.7, "PBE0-D3(BJ)": 36.2, "r²SCAN-D4": 29.5, "LC-ωPBE-D3(BJ)": 56.0, "CCSD(T)": 40.9, "ωB97M-V in C-PCM": 37.7}, {"member": "Si(SiH₃)F₂–SiH₃", "note": "Oxidation in several steps. Its zero leaves out the coming together of NH₃ and H₂O₂ from a dilute bath, whose free energy is +3 kJ/mol by ωB97M-V at 1 mol/L, from three waters round each.", "ωB97M-V": 33.6, "PBE0-D3(BJ)": 24.7, "r²SCAN-D4": 20.7, "LC-ωPBE-D3(BJ)": 50.0, "ωB97M-V in C-PCM": 34.5}, {"member": "Si(SiH₃)₂F–SiH₃", "note": "Oxidation in several steps. Its zero leaves out the coming together of NH₃ and H₂O₂ from a dilute bath, whose free energy is +3 kJ/mol by ωB97M-V at 1 mol/L, from three waters round each.", "ωB97M-V": 33.3, "PBE0-D3(BJ)": 29.6, "r²SCAN-D4": 24.5, "LC-ωPBE-D3(BJ)": 52.1, "ωB97M-V in C-PCM": 37.9}, {"member": "Si(SiH₃)₃–SiH₃", "note": "Oxidation in several steps. Its zero leaves out the coming together of NH₃ and H₂O₂ from a dilute bath, whose free energy is +3 kJ/mol by ωB97M-V at 1 mol/L, from three waters round each. Its record lists a doubt.", "ωB97M-V": 76.2, "PBE0-D3(BJ)": 68.6, "r²SCAN-D4": 59.4, "LC-ωPBE-D3(BJ)": 98.8, "ωB97M-V in C-PCM": 81.6}], "agreement": {"margin": 4.0, "all methods": {"on_each_member's_sign": {"agree": 4, "disagree": 0}, "on_each_pair's_order": {"agree": 3, "disagree": 0, "too_close_to_tell": 3}}, "PBE0-D3(BJ) against ωB97M-V": {"on_each_member's_sign": {"agree": 4, "disagree": 0}, "on_each_pair's_order": {"agree": 5, "disagree": 0, "too_close_to_tell": 1}, "mean_difference": -5.43, "mean_absolute_difference_as_percent_of_the_mean_size": 12.0, "mean_absolute_difference_in_changes_between_members_as_percent_of_their_mean_size": 19.7}, "r²SCAN-D4 against ωB97M-V": {"on_each_member's_sign": {"agree": 4, "disagree": 0}, "on_each_pair's_order": {"agree": 5, "disagree": 0, "too_close_to_tell": 1}, "mean_difference": -11.7, "mean_absolute_difference_as_percent_of_the_mean_size": 25.8, "mean_absolute_difference_in_changes_between_members_as_percent_of_their_mean_size": 22.5}, "LC-ωPBE-D3(BJ) against ωB97M-V": {"on_each_member's_sign": {"agree": 4, "disagree": 0}, "on_each_pair's_order": {"agree": 4, "disagree": 0, "too_close_to_tell": 2}, "mean_difference": 19.0, "mean_absolute_difference_as_percent_of_the_mean_size": 42.1, "mean_absolute_difference_in_changes_between_members_as_percent_of_their_mean_size": 14.4}, "ωB97M-V in C-PCM against ωB97M-V": {"on_each_member's_sign": {"agree": 4, "disagree": 0}, "on_each_pair's_order": {"agree": 3, "disagree": 0, "too_close_to_tell": 3}, "mean_difference": 2.72, "mean_absolute_difference_as_percent_of_the_mean_size": 6.0, "mean_absolute_difference_in_changes_between_members_as_percent_of_their_mean_size": 15.0}}}, {"quantity": "the path's highest free energy above the separate reactants at 25 °C, in kJ/mol", "methods_and_checks": ["Each cluster is a free molecule, whose name gives the bond that breaks after a dash, or as atoms 1 and 2 of its SMILES, and one step's rate isn't a film's etch rate. The functionals' values are def2-TZVPD single points by PySCF 2.15.1, in SMD water unless another continuum is named, on B3LYP-D4's structures, which a learned potential proposed, and with B3LYP-D4's vibrations. Any CCSD(T) is Psi4 1.11's DLPNO, with MP2's correction to the basis limit and ωB97M-V's solvation. The separate reactants are the cluster alone, and the etchant with its waters, each at 1 mol/L but for water, which is pure. Every method's barrier is along the path whose top is the lowest found by ωB97M-V, though it may start from a minimum beside that path, and every method's highest free energy is on that same path, which needn't be the lowest by the other methods. These calculations missed their check against measurements. ωB97M-V's barriers are 13 kJ/mol (17%) off on average for molecules in water, and order 49 of 53 clearly different pairs rightly, but its differences are about as far off as the measured ones are large. Against films' etch rates it's 27 kJ/mol (30%) off for Si, Ge and their compounds, and 44 (54%) too low for metals' oxides. It orders only 24 of 35 clear pairs of films rightly, and wrongly makes nitride faster than silica in dilute HF, and Ge slower than Si in H₂O₂.", "In our oxidations by peroxides, ωB97M-V is on average 14 kJ/mol (about 12% of the barrier) above CCSD(T) at 100 highest saddles whose O–O is over 1.7 Å, by up to 49, but on average level with it at 292 shorter ones. So a barrier with a long O–O is probably too high, and its choice between two mechanisms with unlike O–O lengths is unreliable.", "The products' complex is the lowest oxidised form that was found, which may lie further steps beyond the last saddle.", "The etchant's parts start together, and the cost of bringing them together from a dilute bath is left out."], "members": [{"member": "SiF₃–SiH₃", "ωB97M-V": 33.1, "PBE0-D3(BJ)": 36.2, "r²SCAN-D4": 29.5, "LC-ωPBE-D3(BJ)": 39.7, "CCSD(T)": 40.9, "ωB97M-V in C-PCM": 37.7}, {"member": "Si(SiH₃)F₂–SiH₃", "ωB97M-V": 21.7, "PBE0-D3(BJ)": 24.7, "r²SCAN-D4": 20.7, "LC-ωPBE-D3(BJ)": 41.9, "ωB97M-V in C-PCM": 28.1}, {"member": "Si(SiH₃)₂F–SiH₃", "ωB97M-V": 33.3, "PBE0-D3(BJ)": 29.6, "r²SCAN-D4": 24.5, "LC-ωPBE-D3(BJ)": 52.1, "ωB97M-V in C-PCM": 37.9}, {"member": "Si(SiH₃)₃–SiH₃", "ωB97M-V": 76.2, "PBE0-D3(BJ)": 68.6, "r²SCAN-D4": 59.4, "LC-ωPBE-D3(BJ)": 98.8, "ωB97M-V in C-PCM": 81.6}], "agreement": {"margin": 4.0, "all methods": {"on_each_member's_sign": {"agree": 4, "disagree": 0}, "on_each_pair's_order": {"agree": 3, "disagree": 1, "too_close_to_tell": 2}}, "PBE0-D3(BJ) against ωB97M-V": {"on_each_member's_sign": {"agree": 4, "disagree": 0}, "on_each_pair's_order": {"agree": 5, "disagree": 0, "too_close_to_tell": 1}, "mean_difference": -1.3, "mean_absolute_difference_as_percent_of_the_mean_size": 10.6, "mean_absolute_difference_in_changes_between_members_as_percent_of_their_mean_size": 23.7}, "r²SCAN-D4 against ωB97M-V": {"on_each_member's_sign": {"agree": 4, "disagree": 0}, "on_each_pair's_order": {"agree": 4, "disagree": 0, "too_close_to_tell": 2}, "mean_difference": -7.55, "mean_absolute_difference_as_percent_of_the_mean_size": 18.4, "mean_absolute_difference_in_changes_between_members_as_percent_of_their_mean_size": 32.1}, "LC-ωPBE-D3(BJ) against ωB97M-V": {"on_each_member's_sign": {"agree": 4, "disagree": 0}, "on_each_pair's_order": {"agree": 4, "disagree": 0, "too_close_to_tell": 2}, "mean_difference": 17.1, "mean_absolute_difference_as_percent_of_the_mean_size": 41.5, "mean_absolute_difference_in_changes_between_members_as_percent_of_their_mean_size": 30.2}, "ωB97M-V in C-PCM against ωB97M-V": {"on_each_member's_sign": {"agree": 4, "disagree": 0}, "on_each_pair's_order": {"agree": 5, "disagree": 0, "too_close_to_tell": 1}, "mean_difference": 5.25, "mean_absolute_difference_as_percent_of_the_mean_size": 12.8, "mean_absolute_difference_in_changes_between_members_as_percent_of_their_mean_size": 3.8}}}]}